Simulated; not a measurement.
{"formula": "YPt5", "space_group": "P6/mmm", "property": "Bader charges", "method": {"name": "r²SCAN, with Bader's analysis of the density", "program": "our DFT code", "known_error": "In our tests on over 100 crystals, our DFT code's and VASP's mean charges of an element differed by 0.01 e in the median, and by about 0.3 e at most, in perchlorates, where our DFT code's match a calculation with all the electrons."}, "notes": ["Sites are numbered by element in the order of the structure's list, and are given only where an element's atoms differ by 0.05 e or more.", "A Bader charge is not an oxidation state: in a salt it's usually smaller, and in an alloy it also counts how the atoms share the space.", "Our own script averages the atoms' charges, and gives any maximum of the density on a bond between two like atoms of a non-metal or metalloid to those atoms.", "Electrons between the atoms, as in an electride, count as an atom's unless the density has a maximum there.", "The values leave out spin–orbit coupling."], "structure": {"cell": {"a": 5.308, "c": 4.435}, "sites": [["Y", "1a", 0, 0, 0], ["Pt", "2c", "1/3", "2/3", 0], ["Pt", "3g", 0.5, 0, 0.5]], "relaxed_in": "r²SCAN", "starting_structure": "a guess, made by putting other elements into another crystal's structure, and relaxing or resizing it with learned potentials"}, "values": {"mean_charges_e": {"Y": 1.98, "Pt": -0.4}, "charges_of_unlike_sites_e": {"Pt1": -0.47, "Pt2": -0.34}, "mean_basin_volumes_Å3": {"Y": 15.0, "Pt": 18.6}}, "ground_state": {"method": "r²SCAN", "program": "our DFT code", "energy_above_hull_meV_per_atom": 0, "magnetic_order": "none"}, "run_times": {"this_property": ["Our DFT code, r²SCAN single point with Bader charges (6 atoms, 1,100 k-points): 19 s on 4 vCPUs (AMD EPYC)."]}}